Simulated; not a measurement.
{"material": "amorphous La₅₉Si₄₁ oxynitride with 24% N", "family": "silicate, aluminate and oxynitride glasses", "design": {"Al": 0, "Mg": 0, "Sr": 0, "La": 59, "Y": 0, "Sc": 0, "Ta": 0, "Ti": 0, "nitrogen": 24}, "nominal_atomic_percent": {"La": 23.39, "Si": 16.25, "O": 45.87, "N": 14.48}, "method": "One small cell of this glass, which a learned potential quenched from the melt. r²SCAN in the DFT code relaxed the atoms without spin, in a cell whose volume the potential had set, and HSE06 was run on the result. A gap lies between a cell's highest filled and lowest empty levels at Γ, so tail and defect states count. The formation energy is from the elements' crystals and O₂ and N₂ molecules, with no correction. The quench is many orders of magnitude faster than any real melt's, and the glass has no hydrogen or pores, so a deposited film may be denser or lighter. This composition may crystallise, unmix or lose nitrogen when it is really melted.", "check_against_measurements": "None of these values has been checked against measurements.", "atoms_in_the_cell": {"La": 18, "N": 12, "O": 37, "Si": 14}, "shows_crystalline_order": false, "formation_energy_ev_per_atom": -2.869, "r2scan_gap_ev": 3.466, "hse06_gap_ev": 4.397, "relaxation": {"converged": true, "steps": 9, "energy_change_ev": -0.194, "largest_force_left_ev_per_angstrom": 0.034}, "structure_from_the_learned_potential": {"cubic_cell_side_angstrom": 10.671, "positions_angstrom": {"La": [[0.457, 6.586, 9.96], [1.098, 2.955, 2.829], [4.32, 1.384, 10.656], [7.783, 1.7, 2.152], [3.912, 5.331, 9.429], [9.862, 2.84, 6.046], [6.579, 7.032, 4.425], [4.805, 8.659, 1.272], [4.819, 4.207, 2.765], [6.726, 10.585, 5.168], [7.381, 1.614, 8.628], [7.03, 7.424, 8.671], [1.395, 10.051, 0.885], [10.324, 10.012, 8.129], [3.152, 8.733, 8.236], [9.718, 6.846, 6.251], [2.497, 5.635, 5.744], [6.204, 4.015, 6.413]], "N": [[9.303, 7.463, 1.511], [10.216, 6.261, 3.856], [6.488, 0.646, 0.245], [3.409, 0.013, 4.753], [1.485, 7.441, 1.893], [8.024, 3.238, 10.394], [10.318, 9.195, 3.075], [0.687, 0.896, 4.684], [5.785, 1.326, 3.482], [8.237, 5.043, 5.502], [6.381, 4.836, 8.601], [7.695, 5.331, 2.761]], "O": [[8.748, 10.162, 1.067], [2.23, 6.509, 8.218], [9.998, 2.332, 1.287], [2.793, 7.973, 5.569], [2.171, 5.227, 0.464], [1.015, 8.776, 9.708], [4.986, 5.273, 4.772], [7.203, 1.92, 6.287], [0.733, 0.799, 9.711], [2.51, 2.07, 6.35], [9.59, 3.51, 3.718], [7.446, 8.907, 3.088], [3.34, 2.398, 3.338], [8.791, 0.521, 4.066], [3.788, 4.125, 7.211], [9.495, 1.471, 7.792], [3.696, 0.104, 2.055], [6.849, 8.55, 0.229], [0.504, 4.748, 6.258], [4.924, 9.22, 6.432], [9.466, 7.271, 8.503], [4.123, 6.408, 1.718], [4.732, 1.794, 8.113], [4.832, 8.585, 3.855], [2.446, 5.023, 3.106], [2.013, 2.141, 0.753], [9.885, 9.423, 5.78], [2.499, 2.739, 8.972], [8.006, 9.978, 9.081], [9.733, 5.003, 0.869], [0.157, 3.481, 9.79], [1.807, 10.345, 6.982], [3.478, 9.93, 10.298], [7.391, 5.882, 0.141], [7.488, 7.814, 6.316], [4.759, 7.433, 9.401], [5.464, 3.898, 0.352]], "Si": [[10.166, 10.333, 4.444], [2.5, 6.087, 1.836], [6.825, 4.417, 10.17], [8.45, 5.972, 1.398], [0.002, 7.444, 2.736], [4.114, 0.938, 3.429], [2.06, 0.605, 5.667], [3.413, 2.582, 7.597], [3.916, 9.066, 5.129], [7.474, 10.003, 10.632], [9.591, 3.478, 0.216], [8.957, 5.026, 3.938], [1.264, 2.28, 9.977], [8.802, 8.964, 2.22]]}}, "structure_relaxed_by_dft": {"cubic_cell_side_angstrom": 10.671, "positions_angstrom": {"La": [[0.474, 6.573, 9.946], [1.083, 3.024, 2.809], [4.302, 1.397, 10.669], [7.763, 1.756, 2.087], [3.921, 5.311, 9.436], [9.832, 2.848, 6.044], [6.592, 7.044, 4.444], [4.871, 8.701, 1.357], [4.818, 4.223, 2.789], [6.749, 10.665, 5.135], [7.36, 1.615, 8.623], [7.056, 7.369, 8.7], [1.405, 10.009, 0.886], [10.306, 10.022, 8.098], [3.181, 8.736, 8.251], [9.722, 6.817, 6.243], [2.505, 5.632, 5.779], [6.221, 4.019, 6.397]], "N": [[9.292, 7.447, 1.5], [10.175, 6.287, 3.854], [6.49, 0.631, 0.231], [3.414, 0.039, 4.763], [1.475, 7.45, 1.908], [8.038, 3.225, 10.379], [10.272, 9.183, 3.069], [0.668, 0.902, 4.658], [5.758, 1.412, 3.465], [8.265, 4.997, 5.499], [6.346, 4.796, 8.636], [7.696, 5.306, 2.768]], "O": [[8.771, 10.144, 1.018], [2.25, 6.508, 8.225], [10.012, 2.337, 1.268], [2.87, 7.969, 5.605], [2.22, 5.233, 0.516], [1.043, 8.767, 9.697], [4.999, 5.275, 4.789], [7.266, 1.956, 6.278], [0.729, 0.776, 9.719], [2.466, 2.055, 6.359], [9.623, 3.525, 3.688], [7.405, 8.916, 3.023], [3.308, 2.421, 3.337], [8.782, 0.573, 3.94], [3.779, 4.103, 7.212], [9.468, 1.476, 7.838], [3.695, 0.115, 2.075], [6.866, 8.544, 0.206], [0.518, 4.729, 6.273], [4.968, 9.28, 6.448], [9.475, 7.247, 8.516], [4.133, 6.454, 1.775], [4.712, 1.771, 8.084], [4.868, 8.657, 3.876], [2.434, 5.062, 3.155], [2.016, 2.135, 0.747], [9.739, 9.514, 5.748], [2.51, 2.693, 8.987], [8.013, 9.978, 9.058], [9.737, 4.991, 0.848], [0.171, 3.47, 9.773], [1.764, 10.299, 6.936], [3.513, 9.907, 10.358], [7.369, 5.852, 0.163], [7.458, 7.647, 6.387], [4.758, 7.392, 9.368], [5.503, 3.836, 0.417]], "Si": [[10.119, 10.367, 4.402], [2.513, 6.115, 1.873], [6.816, 4.394, 10.197], [8.45, 5.948, 1.401], [10.649, 7.446, 2.727], [4.093, 0.97, 3.435], [2.035, 0.594, 5.655], [3.391, 2.567, 7.588], [3.957, 9.095, 5.162], [7.485, 10.0, 10.604], [9.605, 3.47, 0.191], [8.964, 5.016, 3.934], [1.261, 2.255, 9.973], [8.781, 8.953, 2.183]]}}, "run_times": ["a learned potential's quench at 7 K/ps in LAMMPS, 4 melts to a run, 4 runs (401 atoms): 4,186 to 4,914 s each on 4 vCPUs (AMD EPYC).", "a learned potential's quench of 6 small cells in LAMMPS (83 atoms): 253 s on 4 vCPUs (AMD EPYC).", "r²SCAN relaxation, 6 runs (78 to 83 atoms): 34 to 195 s each on 16 vCPUs (AMD EPYC, Intel Xeon).", "r²SCAN single point, 6 runs (78 to 83 atoms): 7 to 21 s each on 16 vCPUs (AMD EPYC, Intel Xeon).", "HSE06 single point, 6 runs (78 to 83 atoms): 15 to 76 s each on 16 vCPUs (AMD EPYC, Intel Xeon)."]}